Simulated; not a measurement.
{"material": "Pm-3m TiRe(100) on R-3m LaCuO₂(01-12)", "family": "metals on semiconductors and insulators", "design": {"substrate": "LaCuO2", "film": "TiRe", "fit": 1}, "method": "One abrupt interface between two stoichiometric slabs in vacuum, at 0 K, with the film strained to the substrate. Indices are on the axes of each space group's standard setting. Each crystal was relaxed beforehand in r²SCAN+rVV10 in VASP. The learned potential PET-MAD ranked its faces and endings, and with D3 chose the arrangement, and but for magnetic metals and some other magnets set the film's thinning and inner displacements and each slab's far face, which DFT holds as they are. r²SCAN+rVV10 in our DFT code (PAW, 480 eV, dipole correction) relaxed up to 6 Å on each side of the interface, and the same atoms of each slab alone, for up to three pairs of endings. The values are those of the pair with the highest work of separation less the cost of its two cuts, which is the potential's less what the bare slabs gain in DFT. Band edges are those of the unstrained bulk crystals in HSE06, plus any spin–orbit shift from r²SCAN in VASP, lined up by the atoms' potentials in each slab's middle, and followed to the interface along any field there.", "check_against_measurements": {"summary": "The barriers were compared with published measurements on 249 pairs, whatever face was measured and with a pair's two barriers related by its measured gap, and were 0.45 eV off for electrons and 0.53 for holes (root mean square), with the largest misses on wide gaps. Their differences between two substrates under one metal beat predicting none, though for electrons only narrowly without the gaps of over 5 eV, but those between two metals on one substrate didn't: they were 0.44 eV off against 0.38, though 70% of those measured at 0.2 eV or more had the right sign. The works were compared with those of 62 pairs, mostly from liquid drops on ceramics or glass and then raised by 28% (the median by which the solid metals' calculated surface energies exceed their liquids' measured surface tensions), and were 0.76 J/m² too high on average, most of all on nitrides, SiC and diamond, and their differences were worse than predicting none (1.04 against 0.54 J/m²). The dipole is unchecked. Where two metals' barriers were calculated to differ by 0.65 eV or more, the measured difference was typically a third of that, so a ranking of metals is the calculation's, and may not hold in real contacts. The 25 electron barriers that were calculated at 0.6 eV or less, with 1.5 eV or more for holes, were 0.5 eV too low on average. About a fifth of the library was added after this comparison: most of its magnets, ordered alloys and semimetals, every crystal of over 24 atoms, and those with Pr, Nd or a noble gas. Eleven electron barriers with those metals, seven of them Cr's, were then 0.77 eV off, or 0.43 without Cr on BN, which was 2.2 eV too low. Three more were stopped unfinished.", "properties": {"electron barrier": {"bar": "missed, with an error in a change of substrate of 0.63 eV, against a bar of 0.40 and 1.31 for predicting no change", "least_change_taken_as_resolved": "0.65 eV"}, "hole barrier": {"bar": "missed, with an error in a change of substrate of 0.80 eV, against a bar of 0.40 and 1.71 for predicting no change", "least_change_taken_as_resolved": "0.8 eV"}}, "failed": {"a barrier's change between two metals on one substrate": "an error of 0.44 eV, against a bar of 0.40 and 0.38 for predicting no change", "work of separation": "an error in a change of 1.04 J/m², against a bar of 0.45 and 0.54 for predicting no change"}}, "known_limit": "Against measurements of liquid metals on crystals with a gap, this method's works of separation did worse than predicting no change. They are those of ideal, clean faces, and can be many times the measured ones, above all on diamond, SiC and nitrides. Our DFT code often warns that a k-mesh, which is shifted off Γ, lacks the crystal's symmetry. For 107 bulk crystals with that warning, the HSE06 gaps were within 0.1 eV of VASP's. Its effect on the slabs is untested.", "warnings": ["Nothing tests how far the two crystals would react in time, or whether this interface could be grown. Other faces, endings or oxygen contents can give very different values."], "caution": "Some of these results are doubtful; see the notes after them.", "substrate": {"formula": "LaCuO2", "space_group": "R-3m", "lattice_lengths_A": [3.832, 3.832, 16.906], "face": "(01-12)", "cells_in_the_ending": 1, "outer_planes_before_relaxing": "O, LaCu at 0.7 Å, O at 1.3 Å", "on_the_relaxed_bare_face": "each element's outermost atom lies at a depth of 0.0 Å for O, 0.5 Å for La and 0.6 Å for Cu", "hse06_gap_eV": 3.82, "r2scan_rvv10_gap_without_spin_orbit_coupling_eV": 2.72, "spin_orbit_coupling_included": true, "bare_ionisation_energy_eV": 5.32, "bare_electron_affinity_eV": 1.51}, "film": {"formula": "TiRe", "space_group": "Pm-3m", "lattice_lengths_A": [3.097, 3.097, 3.097], "face": "(100)", "cells_in_the_ending": 1, "outer_planes_before_relaxing": "Re, Ti at 1.5 Å", "on_the_relaxed_bare_face": "each element's outermost atom lies at a depth of 0.0 Å for Re and 1.4 Å for Ti", "note": "The lattice lengths are the unstrained crystal's, and the bare levels the strained film's.", "bare_work_function_eV": 4.65}, "fit": "7 cells of TiRe(100) on 3 of LaCuO₂(01-12), with [012] along [20-2-1], in 69.6 Å² and 128 atoms; the film is strained by +4.5% and −0.9% in the plane and −1.6% along its normal", "values": {"electron_barrier_eV": 1.63, "hole_barrier_eV": 2.19, "work_of_separation_J_per_m2": 2.41, "shortest_distance_across_A": 1.92, "interface_dipole_eV": 1.52}, "standard_errors": {}, "definitions": {"electron_barrier_eV": "The substrate's conduction edge less the Fermi level.", "hole_barrier_eV": "The Fermi level less the substrate's valence edge.", "work_of_separation_J_per_m2": "The energy to part the interface into two relaxed slabs, with the film still strained.", "shortest_distance_across_A": "The shortest distance between an atom of the substrate and one of the film.", "interface_dipole_eV": "How far joining raises the film's levels against the substrate's, from where a common vacuum level puts them."}, "search": ["the learned potential PET-MAD, with D3's dispersion, relaxed 32 placings of 2 pairs of endings, and has a work of separation of 2.53 J/m² for this one", "LaCuO₂ ends, before relaxing and in one cell of its face, in O, LaCu at 0.7 Å, O at 1.3 Å", "TiRe ends, before relaxing and in one cell of its face, in Re, Ti at 1.5 Å"], "other_endings": ["in the same DFT with TiRe ending in Ti, Re at 1.5 Å, which ranks 0.69 J/m² behind: electron barrier 1.13 eV, hole barrier 2.68 eV, dipole +0.71 eV and work of separation 1.97 J/m², with a bare work function of 3.36 eV for TiRe and Ti–O nearest across (its joined cell's furthest atom, of Cu, moved 1.80 Å; less sure, for a rearranged joined cell and the start of a reaction or of mixing)"], "bonding": "shortest distance across 1.92 Å (Re–O, the film's atom first); contacts within 1.17 times their covalent radii and 0.7 Å of both atoms' shortest: Re–O 5.7 per nm² at 1.92–2.10 Å, Re–Cu 11.5 per nm² at 2.56–2.73 Å, Ti–Cu 1.4 per nm² at 2.58 Å, Re–La 1.4 per nm² at 3.28 Å", "structure": {"cell_A": [[3.832, 6.054, 0.0], [-7.664, 6.054, 0.0], [0.0, 0.0, 43.2]], "symbols": "O La Cu O O La Cu O O La Cu O O La Cu O O La Cu O O La Cu O O La Cu O O La Cu O O La Cu O O La Cu O O La Cu O O La Cu O O La Cu O O La Cu O O La Cu O O La Cu O O La Cu O O La Cu O Ti Re Ti Re Ti Re Ti Re Ti Re Ti Re Ti Re Ti Re Ti Re Ti Re Ti Re Ti Re Ti Re Ti Re Ti Re Ti Re Ti Re Ti Re Ti Re Ti Re Ti Re Ti Re Ti Re Ti Re Ti Re Ti Re Ti Re Ti Re", "substrate_atoms": 72, "positions_from_the_learned_potential_A": [[-3.83, 10.7, 7.09], [-5.74, 5.85, 7.57], [-3.83, 9.02, 7.66], [0.01, 7.3, 8.17], [-5.74, 5.86, 9.92], [-3.83, 7.24, 10.57], [-1.91, 10.24, 10.59], [-1.92, 8.56, 11.24], [-3.83, 7.12, 13.0], [-1.92, 8.47, 13.66], [-3.83, 11.5, 13.66], [-3.83, 3.77, 14.32], [-1.92, 8.33, 16.09], [-3.83, 9.68, 16.75], [-1.92, 6.66, 16.75], [-5.75, 4.98, 17.4], [-3.86, 9.57, 19.17], [-5.75, 4.77, 19.87], [-3.88, 7.87, 19.69], [-0.04, 6.25, 20.34], [-5.7, 4.86, 22.33], [-3.93, 6.45, 22.73], [-1.7, 9.68, 24.24], [-2.04, 7.7, 23.63], [0.0, 4.65, 7.09], [1.92, 5.85, 7.57], [0.01, 2.96, 7.66], [-3.83, 7.3, 8.17], [1.92, 5.86, 9.92], [0.0, 1.18, 10.57], [1.92, 4.19, 10.59], [-5.75, 8.56, 11.24], [0.0, 1.06, 13.0], [-5.75, 8.47, 13.66], [-0.0, 5.44, 13.66], [-3.83, 9.82, 14.32], [-5.75, 8.33, 16.09], [-0.0, 3.63, 16.75], [-5.75, 6.66, 16.75], [1.92, 4.98, 17.4], [0.01, 3.51, 19.19], [1.91, 4.9, 19.8], [0.04, 1.82, 19.77], [-3.87, 6.2, 20.36], [1.84, 5.11, 22.13], [-7.58, 6.1, 22.83], [1.84, 4.02, 23.63], [-5.95, 7.63, 23.56], [-3.83, 4.65, 7.09], [-1.91, 5.85, 7.57], [0.01, 9.02, 7.66], [0.01, 1.24, 8.17], [-1.91, 5.86, 9.92], [0.0, 7.24, 10.57], [-1.91, 4.19, 10.59], [-1.92, 2.51, 11.24], [0.0, 7.12, 13.0], [-1.92, 2.42, 13.66], [-3.83, 5.44, 13.66], [-0.0, 3.77, 14.32], [-1.92, 2.28, 16.09], [-3.83, 3.63, 16.75], [1.92, 6.66, 16.75], [-1.92, 4.98, 17.4], [-3.81, 3.53, 19.16], [-1.91, 4.82, 19.88], [-0.0, 7.89, 19.67], [0.07, 0.15, 20.44], [-1.9, 5.13, 22.29], [-0.05, 6.55, 22.71], [-1.81, 4.54, 24.15], [1.75, 7.43, 24.14], [-2.34, 4.89, 36.11], [-1.79, 7.05, 34.78], [-2.34, 4.89, 33.15], [-1.79, 7.05, 31.65], [-2.36, 4.89, 30.13], [-1.81, 7.08, 28.57], [-2.18, 4.84, 27.16], [-2.08, 7.0, 25.47], [-3.98, 7.48, 36.11], [-3.44, 9.65, 34.78], [-3.98, 7.49, 33.15], [-3.43, 9.65, 31.65], [-3.98, 7.47, 30.11], [-3.39, 9.67, 28.57], [-3.99, 7.51, 27.07], [-4.01, 9.8, 25.58], [-1.25, 9.21, 36.11], [-4.53, 5.32, 34.78], [-1.24, 9.22, 33.15], [-4.53, 5.32, 31.65], [-1.25, 9.23, 30.09], [-4.54, 5.31, 28.49], [-1.3, 9.19, 26.96], [-3.95, 5.19, 25.63], [2.04, 4.03, 36.11], [2.59, 6.19, 34.78], [2.04, 4.03, 33.15], [2.59, 6.19, 31.65], [2.05, 4.03, 30.19], [2.6, 6.24, 28.61], [2.04, 4.04, 27.39], [2.2, 6.06, 25.51], [-6.72, 5.76, 36.11], [-6.17, 7.92, 34.78], [-6.72, 5.76, 33.15], [-6.17, 7.92, 31.65], [-6.7, 5.75, 30.1], [-6.18, 7.85, 28.59], [-6.73, 5.78, 26.94], [-6.0, 8.25, 25.37], [0.4, 6.62, 36.11], [-2.89, 2.73, 34.78], [0.4, 6.62, 33.15], [-2.88, 2.73, 31.65], [0.39, 6.64, 30.14], [-2.9, 2.72, 28.58], [0.32, 6.67, 27.12], [-2.82, 2.69, 25.54], [-0.7, 2.3, 36.11], [-0.15, 4.46, 34.78], [-0.69, 2.3, 33.15], [-0.15, 4.46, 31.65], [-0.7, 2.28, 30.13], [-0.16, 4.45, 28.65], [-0.68, 2.27, 27.06], [0.29, 4.36, 25.64]], "relaxed_positions_A": [[-3.83, 10.7, 7.09], [-5.74, 5.85, 7.57], [-3.83, 9.02, 7.66], [0.01, 7.3, 8.17], [-5.74, 5.86, 9.92], [-3.83, 7.24, 10.57], [-1.91, 10.24, 10.59], [-1.92, 8.56, 11.24], [-3.83, 7.12, 13.0], [-1.92, 8.47, 13.66], [-3.83, 11.5, 13.66], [-3.83, 3.77, 14.32], [-1.92, 8.33, 16.09], [-3.83, 9.68, 16.75], [-1.92, 6.66, 16.75], [-5.75, 4.98, 17.4], [-3.8, 9.58, 19.18], [-5.74, 4.92, 19.85], [-3.78, 7.91, 19.79], [0.02, 6.24, 20.41], [-5.7, 4.95, 22.2], [-3.91, 6.24, 22.89], [-1.69, 9.03, 24.75], [-1.86, 7.19, 23.98], [0.0, 4.65, 7.09], [1.92, 5.85, 7.57], [0.01, 2.96, 7.66], [-3.83, 7.3, 8.17], [1.92, 5.86, 9.92], [0.0, 1.18, 10.57], [1.92, 4.19, 10.59], [-5.75, 8.56, 11.24], [0.0, 1.06, 13.0], [-5.75, 8.47, 13.66], [0.0, 5.44, 13.66], [-3.83, 9.82, 14.32], [-5.75, 8.33, 16.09], [0.0, 3.63, 16.75], [-5.75, 6.66, 16.75], [1.92, 4.98, 17.4], [-0.02, 3.46, 19.18], [1.91, 4.79, 19.85], [-0.05, 1.8, 19.83], [-3.79, 6.27, 20.49], [1.83, 4.74, 22.22], [-7.6, 5.91, 22.93], [1.67, 3.73, 23.85], [-5.98, 7.47, 23.76], [-3.83, 4.65, 7.09], [-1.91, 5.85, 7.57], [0.01, 9.02, 7.66], [0.01, 1.24, 8.17], [-1.91, 5.86, 9.92], [0.0, 7.24, 10.57], [-1.91, 4.19, 10.59], [-1.92, 2.51, 11.24], [0.0, 7.12, 13.0], [-1.92, 2.42, 13.66], [-3.83, 5.44, 13.66], [0.0, 3.77, 14.32], [-1.92, 2.28, 16.09], [-3.83, 3.63, 16.75], [1.92, 6.66, 16.75], [-1.92, 4.98, 17.4], [-3.85, 3.53, 19.19], [-1.92, 4.83, 19.88], [-0.0, 7.89, 19.75], [-0.07, 0.16, 20.55], [-1.88, 4.91, 22.25], [0.04, 6.25, 22.79], [-1.91, 4.06, 23.98], [1.82, 7.07, 24.27], [-2.3, 4.54, 36.37], [-1.76, 6.71, 35.04], [-2.3, 4.55, 33.4], [-1.75, 6.71, 31.91], [-2.31, 4.55, 30.41], [-1.79, 6.73, 28.81], [-2.21, 4.42, 27.56], [-1.8, 6.29, 25.71], [-3.94, 7.14, 36.37], [-3.4, 9.3, 35.04], [-3.94, 7.14, 33.4], [-3.39, 9.3, 31.91], [-3.95, 7.13, 30.33], [-3.4, 9.31, 28.78], [-3.96, 7.11, 27.25], [-4.06, 9.53, 25.76], [-1.21, 8.87, 36.37], [-4.49, 4.98, 35.04], [-1.2, 8.87, 33.4], [-4.49, 4.98, 31.91], [-1.22, 8.88, 30.35], [-4.51, 4.95, 28.76], [-1.22, 8.85, 27.28], [-3.78, 4.66, 25.77], [2.08, 3.68, 36.37], [2.62, 5.84, 35.04], [2.08, 3.68, 33.4], [2.63, 5.84, 31.91], [2.09, 3.68, 30.41], [2.64, 5.88, 28.82], [2.01, 3.7, 27.57], [2.14, 5.68, 25.7], [-6.68, 5.41, 36.37], [-6.13, 7.57, 35.04], [-6.68, 5.41, 33.4], [-6.13, 7.57, 31.91], [-6.68, 5.4, 30.33], [-6.13, 7.52, 28.77], [-6.71, 5.42, 27.18], [-5.97, 7.95, 25.62], [0.44, 6.27, 36.37], [-2.85, 2.38, 35.04], [0.44, 6.28, 33.4], [-2.85, 2.38, 31.91], [0.43, 6.3, 30.4], [-2.85, 2.35, 28.87], [0.38, 6.33, 27.46], [-2.72, 2.37, 25.72], [-0.66, 1.95, 36.37], [-0.11, 4.11, 35.04], [-0.66, 1.95, 33.4], [-0.11, 4.11, 31.91], [-0.64, 1.92, 30.37], [-0.1, 4.1, 28.93], [-0.61, 1.96, 27.28], [0.04, 4.35, 25.85]], "largest_force_eV_per_A": 0.074}, "notes_on_the_results": {"warnings": ["The joined cell has rearranged, moving an atom of Cu in LaCuO₂ by 1.8 Å, and another search could end elsewhere.", "The crystals have begun to react or mix, and the values include that. These atoms have lost at least half of their shortest bonds to their own crystal, and are bonded to the other: 1 Cu of LaCuO₂ (from O to Ti), 1 Cu of LaCuO₂ (from O to Re) and 1 O of LaCuO₂ (from Cu to Re)."]}, "run_times": ["structure search with the learned potential PET-MAD and D3 (128 atoms): 289 s on 16 vCPUs (AMD EPYC).", "r²SCAN+rVV10 potentials and edges of a bulk crystal in our DFT code (4 atoms): 9 s on 16 vCPUs (Intel Xeon).", "HSE06 band edges of a bulk crystal in our DFT code (4 atoms): 7 s on 16 vCPUs (AMD EPYC).", "r²SCAN+rVV10 relaxation of a slab in our DFT code, 6 runs (56 to 128 atoms): 42 to 1,859 s each on 16 vCPUs (Intel Xeon).", "r²SCAN+rVV10 single point of a slab in our DFT code, 2 runs (128 atoms): 256 to 288 s each on 60 vCPUs (AMD EPYC).", "r²SCAN+rVV10 single point of a slab in our DFT code, 3 runs (56 to 72 atoms): 71 to 294 s each on 16 vCPUs (AMD EPYC, Intel Xeon)."]}